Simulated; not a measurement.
{"material": "amorphous Si₇₀Y₂₄Ta₆ oxide", "family": "silicate, aluminate and oxynitride glasses", "design": {"Al": 0, "Mg": 0, "Sr": 0, "La": 0, "Y": 24, "Sc": 0, "Ta": 6, "Ti": 0, "nitrogen": 0}, "nominal_atomic_percent": {"Si": 24.05, "Y": 8.25, "Ta": 2.06, "O": 65.64}, "method": "One small cell of this glass, which a learned potential quenched from the melt. r²SCAN in the DFT code relaxed the atoms without spin, in a cell whose volume the potential had set, and HSE06 was run on the result. A gap lies between a cell's highest filled and lowest empty levels at Γ, so tail and defect states count. The formation energy is from the elements' crystals and O₂ and N₂ molecules, with no correction. The quench is many orders of magnitude faster than any real melt's, and the glass has no hydrogen or pores, so a deposited film may be denser or lighter. This composition may crystallise or unmix when it is really melted.", "check_against_measurements": "None of these values has been checked against measurements.", "atoms_in_the_cell": {"O": 52, "Si": 19, "Ta": 2, "Y": 6}, "shows_crystalline_order": false, "formation_energy_ev_per_atom": -3.082, "r2scan_gap_ev": 4.646, "hse06_gap_ev": 5.831, "relaxation": {"converged": true, "steps": 9, "energy_change_ev": -0.148, "largest_force_left_ev_per_angstrom": 0.045}, "structure_from_the_learned_potential": {"cubic_cell_side_angstrom": 10.476, "positions_angstrom": {"O": [[1.757, 2.759, 5.912], [9.801, 2.09, 4.888], [1.985, 2.008, 9.728], [2.208, 6.913, 6.864], [5.853, 1.379, 10.268], [10.471, 2.983, 2.308], [8.753, 4.188, 3.99], [2.622, 9.61, 9.227], [3.954, 1.454, 5.845], [8.635, 9.483, 6.006], [7.833, 7.925, 0.761], [5.981, 8.461, 2.635], [7.322, 7.537, 7.286], [7.483, 2.332, 8.367], [0.54, 8.857, 7.525], [3.59, 9.36, 3.248], [8.78, 9.222, 9.028], [6.806, 5.085, 6.445], [0.964, 9.191, 2.89], [9.7, 6.349, 7.884], [3.616, 5.274, 8.339], [2.023, 0.807, 4.095], [5.624, 0.5, 2.577], [2.037, 8.976, 5.295], [6.081, 5.89, 8.9], [1.126, 4.465, 8.699], [4.892, 6.891, 6.753], [1.632, 5.436, 3.903], [10.355, 7.402, 5.601], [0.266, 1.28, 7.319], [6.634, 1.598, 5.484], [3.505, 4.918, 5.693], [10.216, 9.26, 0.587], [9.899, 3.81, 6.791], [2.106, 8.073, 0.8], [4.36, 9.471, 0.764], [8.181, 7.612, 3.433], [4.897, 2.954, 8.356], [5.616, 0.545, 7.698], [9.74, 1.739, 9.861], [7.82, 3.013, 0.514], [3.173, 3.155, 3.831], [6.54, 5.935, 1.952], [5.596, 9.779, 5.289], [8.127, 1.715, 2.993], [4.089, 7.376, 9.768], [4.255, 5.316, 3.086], [0.016, 6.887, 1.869], [7.86, 0.059, 0.888], [9.189, 4.194, 9.298], [4.553, 5.013, 0.441], [5.764, 3.315, 2.094]], "Si": [[2.791, 1.989, 4.846], [4.603, 5.881, 9.555], [9.332, 2.764, 3.4], [3.283, 8.671, 10.309], [2.153, 9.681, 3.865], [5.42, 0.675, 6.075], [0.7, 8.278, 1.543], [5.906, 1.783, 8.709], [6.312, 6.308, 7.327], [8.512, 2.726, 9.58], [3.073, 4.786, 4.081], [8.58, 9.27, 0.197], [1.219, 8.029, 6.288], [7.177, 7.412, 2.18], [0.185, 2.401, 6.232], [3.541, 6.048, 6.855], [5.297, 4.865, 1.912], [4.841, 9.573, 2.279], [10.15, 4.847, 8.128]], "Ta": [[6.743, 1.718, 1.479], [9.064, 8.246, 7.318]], "Y": [[10.01, 6.135, 3.794], [7.428, 9.882, 4.282], [7.722, 3.363, 5.885], [0.734, 0.108, 9.075], [2.829, 3.061, 8.074], [0.645, 3.247, 0.262]]}}, "structure_relaxed_by_dft": {"cubic_cell_side_angstrom": 10.476, "positions_angstrom": {"O": [[1.751, 2.807, 5.845], [9.807, 2.044, 4.878], [2.02, 2.002, 9.731], [2.221, 6.922, 6.811], [5.781, 1.441, 10.329], [0.015, 2.899, 2.278], [8.804, 4.173, 3.957], [2.684, 9.678, 9.223], [3.916, 1.457, 5.905], [8.622, 9.526, 6.073], [7.826, 7.958, 0.797], [6.002, 8.482, 2.694], [7.38, 7.475, 7.194], [7.452, 2.276, 8.423], [0.551, 8.85, 7.569], [3.566, 9.33, 3.213], [8.764, 9.208, 9.038], [6.806, 5.012, 6.494], [0.935, 9.169, 2.934], [9.725, 6.333, 7.864], [3.612, 5.275, 8.304], [2.056, 0.821, 4.056], [5.626, 0.481, 2.605], [2.046, 9.035, 5.328], [6.078, 5.928, 8.899], [1.102, 4.402, 8.683], [4.92, 6.888, 6.741], [1.618, 5.357, 3.895], [10.343, 7.471, 5.612], [0.38, 1.292, 7.296], [6.587, 1.544, 5.52], [3.536, 4.934, 5.666], [10.199, 9.284, 0.609], [9.875, 3.781, 6.763], [2.109, 8.163, 0.805], [4.426, 9.435, 0.751], [8.19, 7.578, 3.448], [4.886, 2.968, 8.365], [5.557, 0.53, 7.766], [9.793, 1.761, 9.818], [7.861, 2.947, 0.545], [3.256, 3.142, 3.824], [6.52, 5.963, 1.947], [5.528, 9.739, 5.382], [8.094, 1.735, 3.03], [4.038, 7.38, 9.733], [4.218, 5.339, 3.039], [0.043, 6.894, 1.865], [7.841, 0.1, 0.844], [9.143, 4.187, 9.264], [4.541, 5.03, 0.415], [5.778, 3.352, 2.078]], "Si": [[2.807, 1.997, 4.84], [4.59, 5.896, 9.524], [9.363, 2.733, 3.376], [3.295, 8.706, 10.298], [2.148, 9.685, 3.864], [5.375, 0.65, 6.148], [0.693, 8.304, 1.549], [5.864, 1.789, 8.749], [6.327, 6.284, 7.321], [8.517, 2.711, 9.581], [3.08, 4.768, 4.069], [8.567, 9.287, 0.21], [1.217, 8.067, 6.305], [7.178, 7.427, 2.204], [0.2, 2.4, 6.207], [3.555, 6.059, 6.829], [5.285, 4.893, 1.887], [4.848, 9.56, 2.281], [10.129, 4.824, 8.11]], "Ta": [[6.723, 1.727, 1.497], [9.07, 8.264, 7.32]], "Y": [[10.027, 6.159, 3.799], [7.343, 9.891, 4.343], [7.708, 3.334, 5.796], [0.761, 0.12, 9.079], [2.82, 3.019, 8.041], [0.677, 3.257, 0.23]]}}, "run_times": ["a learned potential's quench at 7 K/ps in LAMMPS, 4 melts to a run, 4 runs (399 to 402 atoms): 4,025 to 4,671 s each on 4 vCPUs (AMD EPYC).", "a learned potential's quench of 6 small cells in LAMMPS (79 atoms): 191 s on 4 vCPUs (AMD EPYC).", "r²SCAN relaxation, 6 runs (78 to 79 atoms): 54 to 134 s each on 16 vCPUs (Intel Xeon).", "r²SCAN single point, 6 runs (78 to 79 atoms): 5 to 15 s each on 16 vCPUs (AMD EPYC, Intel Xeon).", "HSE06 single point, 6 runs (78 to 79 atoms): 12 to 33 s each on 16 vCPUs (AMD EPYC, Intel Xeon)."]}